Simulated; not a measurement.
{"material": "I-42d CuGaS₂(110) on Pnma GeSe(001)", "family": "junctions of semiconductors and insulators", "design": {"substrate": "GeSe", "film": "CuGaS2", "fit": 1}, "method": "One abrupt interface between two stoichiometric slabs in vacuum, at 0 K, with the film strained to the substrate. Each crystal was relaxed beforehand in r²SCAN+rVV10 in VASP. The learned potential PET-MAD ranked its faces and endings, and with D3 chose the arrangement, and but for a ferromagnet set the film's thinning and inner displacements and each slab's far face, which DFT holds as they are. r²SCAN+rVV10 in our DFT code (PAW, 480 eV, dipole correction) relaxed up to 6 Å on each side of the interface, and the same atoms of each slab alone, for up to three pairs of endings. The values are those of the pair with the highest work of separation less what its two cuts cost in the potential. Band edges are those of the unstrained bulk crystals in HSE06, plus any spin–orbit shift from r²SCAN in VASP, lined up by the atoms' potentials in each slab's middle, and followed to the interface along any field there.", "check_against_measurements": {"summary": "The valence offsets were compared with published measurements on 103 pairs, whatever face was measured, and the conduction offsets on 40, many of them derived from measured gaps. They were 0.91 and 0.93 eV off (root mean square). Half of the valence offsets were within 0.38 eV, but 19 missed by over 1 eV, and the worst by 3.9 eV. Sorted afterwards, those with a face that is said to be made neutral by a partly filled plane, or with a warning of a field, did no better than predicting no change, and those with a gap of over 6 eV were about 1.2 eV off. The work and the dipole are unchecked. About a fifth of the library was added after this comparison: most of its magnets, ordered alloys and semimetals, every crystal of over 24 atoms, and those with Pr, Nd or a noble gas.", "properties": {"valence offset": {"bar": "missed, with a mean error in a change of 0.92 eV, against a bar of 0.35 and 1.76 for predicting no change", "least_change_taken_as_resolved": "0.95 eV"}, "conduction offset": {"bar": "missed, with a mean error in a change of 0.70 eV, against a bar of 0.35 and 1.42 for predicting no change", "least_change_taken_as_resolved": "0.95 eV"}}}, "known_limit": "Our DFT code often warns that a k-mesh, which is shifted off Γ, lacks the crystal's symmetry. For 107 bulk crystals with that warning, the HSE06 gaps were within 0.1 eV of VASP's. Its effect on the slabs is untested.", "warnings": ["Nothing tests whether the two crystals would react, or whether this interface could be grown. Other faces, endings or oxygen contents can give very different values."], "substrate": {"formula": "GeSe", "space_group": "Pnma", "lattice_lengths_A": [10.904, 3.785, 4.571], "face": "(001)", "cells_in_the_ending": 1, "outer_planes_before_relaxing": "Ge, Se₂ at 1.8 Å, Ge at 2.3 Å", "hse06_gap_eV": 1.33, "spin_orbit_coupling_included": true, "bare_ionisation_energy_eV": 4.86, "bare_electron_affinity_eV": 3.53}, "film": {"formula": "CuGaS2", "space_group": "I-42d", "lattice_lengths_A": [5.306, 5.306, 10.462], "face": "(110)", "cells_in_the_ending": 1, "outer_planes_before_relaxing": "CuGaS₂, CuGaS₂ at 1.9 Å", "hse06_gap_eV": 2.18, "spin_orbit_coupling_included": true, "bare_ionisation_energy_eV": 6.04, "bare_electron_affinity_eV": 3.86}, "fit": "2 cells of CuGaS₂(110) on 2 of GeSe(001), with [1-10] along [010], in 82.6 Å² and 176 atoms; the film is strained by +4.2% and +0.9% in the plane and −2.2% along its normal", "values": {"valence_offset_eV": -0.37, "conduction_offset_eV": 0.48, "work_of_separation_J_per_m2": 0.42, "shortest_distance_across_A": 2.4, "interface_dipole_eV": 0.81, "alignment": "straddling (type I), with the lower conduction edge in GeSe and the higher valence edge in GeSe"}, "standard_errors": {}, "definitions": {"valence_offset_eV": "The film's valence edge less the substrate's.", "conduction_offset_eV": "The film's conduction edge less the substrate's.", "work_of_separation_J_per_m2": "The energy to part the interface into two relaxed slabs, with the film still strained.", "shortest_distance_across_A": "The shortest distance between an atom of the substrate and one of the film.", "interface_dipole_eV": "How far joining raises the film's levels against the substrate's, from where a common vacuum level puts them."}, "search": ["the learned potential PET-MAD, with D3's dispersion, relaxed 32 placings, and has a work of separation of 0.43 J/m² for this one", "GeSe ends, before relaxing and in one cell of its face, in Ge, Se₂ at 1.8 Å, Ge at 2.3 Å", "CuGaS₂ ends, before relaxing and in one cell of its face, in CuGaS₂, CuGaS₂ at 1.9 Å"], "other_endings": [], "bonding": "shortest distance across 2.40 Å (Cu–Ge, the film's atom first); contacts within 1.17 times their covalent radii and 0.7 Å of both atoms' shortest: Cu–Ge 1.2 per nm² at 2.40 Å, Ga–Ge 1.2 per nm² at 2.55 Å", "structure": {"cell_A": [[7.571, 0.0, 0.0], [0.0, 10.904, 0.0], [0.0, 0.0, 60.48]], "symbols": "Ge Se Se Ge Ge Se Se Ge Ge Se Se Ge Ge Se Se Ge Ge Se Se Ge Ge Se Se Ge Ge Se Se Ge Ge Se Se Ge Ge Se Se Ge Ge Se Se Ge Ge Se Se Ge Ge Se Se Ge Ge Se Se Ge Ge Se Se Ge Ge Se Se Ge Ge Se Se Ge Ge Se Se Ge Ge Se Se Ge Ge Se Se Ge Ge Se Se Ge S Cu Ga S S Cu Ga S S Cu Ga S S Cu Ga S S Cu Ga S S Cu Ga S S Cu Ga S S Cu Ga S S Cu Ga S S Cu Ga S S Cu Ga S S Cu Ga S S Cu Ga S S Cu Ga S S Cu Ga S S Cu Ga S S Cu Ga S S Cu Ga S S Cu Ga S S Cu Ga S S Cu Ga S S Cu Ga S S Cu Ga S S Cu Ga S", "substrate_atoms": 80, "positions_from_the_learned_potential_A": [[2.84, 0.51, 7.44], [0.95, 1.53, 8.8], [2.84, 9.2, 8.72], [0.94, 4.1, 9.27], [0.94, 9.58, 10.4], [2.84, 3.81, 10.94], [0.95, 7.09, 11.02], [2.84, 1.29, 11.59], [2.84, 6.82, 12.71], [0.95, 1.61, 13.27], [2.84, 9.29, 13.38], [0.95, 4.11, 13.86], [0.95, 9.56, 15.08], [2.84, 3.84, 15.56], [0.95, 7.06, 15.66], [2.84, 1.34, 16.14], [2.84, 6.8, 17.36], [0.95, 1.61, 17.84], [2.84, 9.29, 17.95], [0.95, 4.11, 18.43], [0.95, 9.56, 19.65], [2.84, 3.84, 20.13], [0.95, 7.06, 20.23], [2.84, 1.34, 20.71], [2.84, 6.8, 21.94], [0.95, 1.61, 22.42], [2.84, 9.29, 22.52], [0.95, 4.11, 23.0], [0.95, 9.56, 24.22], [2.84, 3.84, 24.7], [0.95, 7.07, 24.8], [2.84, 1.36, 25.36], [2.85, 6.75, 26.48], [0.95, 1.63, 27.07], [2.85, 9.27, 27.14], [0.92, 4.14, 27.59], [0.97, 9.6, 28.83], [2.83, 3.75, 29.28], [0.94, 7.01, 29.25], [2.82, 5.94, 30.39], [6.62, 0.51, 7.44], [4.73, 1.53, 8.8], [6.62, 9.2, 8.72], [4.73, 4.1, 9.27], [4.73, 9.58, 10.4], [6.62, 3.81, 10.94], [4.73, 7.09, 11.02], [6.62, 1.29, 11.59], [6.63, 6.82, 12.71], [4.73, 1.61, 13.27], [6.62, 9.29, 13.38], [4.73, 4.11, 13.86], [4.73, 9.56, 15.08], [6.62, 3.84, 15.56], [4.73, 7.06, 15.66], [6.62, 1.34, 16.14], [6.62, 6.8, 17.36], [4.73, 1.61, 17.84], [6.62, 9.29, 17.95], [4.73, 4.11, 18.43], [4.73, 9.56, 19.65], [6.62, 3.84, 20.13], [4.73, 7.06, 20.23], [6.62, 1.34, 20.71], [6.62, 6.8, 21.94], [4.73, 1.61, 22.42], [6.62, 9.29, 22.52], [4.73, 4.11, 23.0], [4.73, 9.56, 24.22], [6.62, 3.84, 24.7], [4.74, 7.07, 24.79], [6.63, 1.35, 25.36], [6.62, 6.73, 26.47], [4.74, 1.63, 27.07], [6.62, 9.25, 27.19], [4.76, 4.14, 27.61], [4.71, 9.61, 28.82], [6.63, 3.74, 29.3], [4.74, 7.0, 29.31], [6.63, 5.9, 30.61], [2.93, 1.15, 52.75], [0.96, 2.15, 52.25], [1.13, 7.55, 52.23], [2.92, 6.63, 53.04], [1.03, 3.96, 50.93], [2.85, 5.46, 51.09], [2.87, 10.66, 50.94], [4.72, 3.96, 50.96], [2.92, 6.66, 49.11], [1.0, 7.96, 49.16], [1.04, 2.54, 49.12], [2.9, 1.17, 49.09], [4.8, 3.91, 47.29], [6.69, 5.23, 47.28], [2.91, 5.25, 47.28], [1.02, 3.91, 47.27], [2.91, 1.18, 45.45], [1.01, 2.51, 45.45], [1.02, 7.97, 45.45], [2.91, 6.63, 45.44], [1.02, 3.91, 43.62], [2.91, 5.23, 43.61], [6.7, 5.25, 43.61], [4.8, 3.91, 43.61], [2.91, 6.64, 41.78], [1.01, 7.96, 41.78], [1.02, 2.52, 41.78], [2.91, 1.18, 41.77], [4.8, 3.91, 39.95], [6.69, 5.23, 39.94], [2.91, 5.25, 39.95], [1.02, 3.91, 39.94], [2.91, 1.18, 38.12], [4.8, 7.96, 38.11], [1.02, 7.97, 38.11], [2.91, 6.63, 38.1], [1.02, 3.9, 36.3], [2.9, 5.24, 36.26], [6.71, 5.25, 36.27], [4.8, 3.93, 36.28], [2.84, 6.66, 34.44], [0.97, 8.14, 34.31], [4.74, 7.92, 34.45], [2.93, 1.21, 34.46], [4.77, 3.83, 32.5], [6.62, 5.06, 32.88], [2.96, 5.08, 32.76], [1.01, 3.87, 32.63], [6.72, 6.6, 52.75], [4.74, 7.61, 52.25], [4.92, 2.1, 52.23], [6.71, 1.18, 53.04], [4.82, 9.41, 50.93], [6.64, 0.01, 51.09], [6.65, 5.21, 50.94], [0.94, 9.41, 50.96], [6.7, 1.21, 49.11], [4.79, 2.5, 49.16], [4.82, 7.99, 49.12], [6.69, 6.62, 49.09], [1.02, 9.36, 47.29], [2.91, 10.68, 47.28], [6.7, 10.7, 47.28], [4.8, 9.36, 47.27], [6.7, 6.64, 45.45], [4.8, 7.96, 45.45], [4.8, 2.52, 45.45], [6.69, 1.18, 45.44], [4.8, 9.36, 43.62], [6.69, 10.68, 43.61], [2.91, 10.7, 43.61], [1.02, 9.36, 43.61], [6.7, 1.18, 41.78], [4.8, 2.51, 41.78], [4.8, 7.97, 41.78], [6.69, 6.63, 41.77], [1.02, 9.36, 39.95], [2.91, 10.68, 39.94], [6.7, 10.7, 39.95], [4.8, 9.36, 39.94], [6.7, 6.64, 38.12], [1.01, 2.51, 38.11], [4.8, 2.52, 38.11], [6.69, 1.18, 38.1], [4.79, 9.35, 36.29], [6.69, 10.68, 36.23], [2.92, 10.71, 36.28], [1.03, 9.37, 36.28], [6.66, 1.24, 34.44], [4.77, 2.62, 34.4], [1.02, 2.52, 34.44], [6.7, 6.68, 34.47], [1.04, 9.35, 32.36], [2.89, 10.32, 33.11], [6.83, 10.28, 33.19], [4.85, 9.31, 32.63]], "relaxed_positions_A": [[2.84, 0.51, 7.44], [0.95, 1.53, 8.8], [2.84, 9.2, 8.72], [0.94, 4.1, 9.27], [0.94, 9.58, 10.4], [2.84, 3.81, 10.94], [0.95, 7.09, 11.02], [2.84, 1.29, 11.59], [2.84, 6.82, 12.71], [0.95, 1.61, 13.27], [2.84, 9.29, 13.38], [0.95, 4.11, 13.86], [0.95, 9.56, 15.08], [2.84, 3.84, 15.56], [0.95, 7.06, 15.66], [2.84, 1.34, 16.14], [2.84, 6.8, 17.36], [0.95, 1.61, 17.84], [2.84, 9.29, 17.95], [0.95, 4.11, 18.43], [0.95, 9.56, 19.65], [2.84, 3.84, 20.13], [0.95, 7.06, 20.23], [2.84, 1.34, 20.71], [2.84, 6.8, 21.94], [0.95, 1.61, 22.42], [2.84, 9.29, 22.52], [0.95, 4.11, 23.0], [0.95, 9.56, 24.22], [2.84, 3.84, 24.7], [0.95, 7.07, 24.81], [2.84, 1.36, 25.37], [2.85, 6.75, 26.49], [0.95, 1.65, 27.08], [2.86, 9.3, 27.1], [0.92, 4.16, 27.6], [0.98, 9.58, 28.83], [2.83, 3.76, 29.29], [0.94, 6.99, 29.16], [2.82, 5.99, 30.39], [6.62, 0.51, 7.44], [4.73, 1.53, 8.8], [6.62, 9.2, 8.72], [4.73, 4.1, 9.27], [4.73, 9.58, 10.4], [6.62, 3.81, 10.94], [4.73, 7.09, 11.02], [6.62, 1.29, 11.59], [6.63, 6.82, 12.71], [4.73, 1.61, 13.27], [6.62, 9.29, 13.38], [4.73, 4.11, 13.86], [4.73, 9.56, 15.08], [6.62, 3.84, 15.56], [4.73, 7.06, 15.66], [6.62, 1.34, 16.14], [6.62, 6.8, 17.36], [4.73, 1.61, 17.84], [6.62, 9.29, 17.95], [4.73, 4.11, 18.43], [4.73, 9.56, 19.65], [6.62, 3.84, 20.13], [4.73, 7.06, 20.23], [6.62, 1.34, 20.71], [6.62, 6.8, 21.94], [4.73, 1.61, 22.42], [6.62, 9.29, 22.52], [4.73, 4.11, 23.0], [4.73, 9.56, 24.22], [6.62, 3.84, 24.7], [4.73, 7.07, 24.79], [6.62, 1.36, 25.38], [6.62, 6.73, 26.48], [4.73, 1.65, 27.09], [6.62, 9.28, 27.16], [4.76, 4.15, 27.61], [4.72, 9.59, 28.82], [6.63, 3.74, 29.32], [4.75, 6.97, 29.26], [6.64, 5.92, 30.64], [2.93, 1.15, 52.74], [0.96, 2.15, 52.24], [1.13, 7.55, 52.22], [2.92, 6.63, 53.03], [1.03, 3.96, 50.93], [2.85, 5.46, 51.08], [2.87, 10.66, 50.94], [4.72, 3.96, 50.96], [2.92, 6.66, 49.11], [1.0, 7.95, 49.15], [1.04, 2.53, 49.11], [2.9, 1.17, 49.09], [4.8, 3.9, 47.28], [6.69, 5.23, 47.27], [2.91, 5.24, 47.28], [1.02, 3.91, 47.27], [2.91, 1.18, 45.45], [1.01, 2.5, 45.44], [1.02, 7.97, 45.44], [2.91, 6.63, 45.43], [1.01, 3.9, 43.61], [2.91, 5.23, 43.6], [6.69, 5.24, 43.61], [4.8, 3.91, 43.6], [2.91, 6.63, 41.78], [1.01, 7.96, 41.77], [1.02, 2.52, 41.77], [2.91, 1.18, 41.77], [4.8, 3.9, 39.95], [6.69, 5.23, 39.94], [2.91, 5.24, 39.94], [1.02, 3.91, 39.94], [2.91, 1.18, 38.11], [4.8, 7.96, 38.11], [1.02, 7.97, 38.11], [2.91, 6.63, 38.1], [1.01, 3.89, 36.28], [2.9, 5.23, 36.26], [6.7, 5.24, 36.28], [4.8, 3.91, 36.27], [2.83, 6.66, 34.44], [0.98, 8.09, 34.31], [4.74, 7.93, 34.44], [2.93, 1.19, 34.43], [4.76, 3.83, 32.49], [6.6, 5.05, 32.87], [2.95, 5.09, 32.77], [0.99, 3.87, 32.61], [6.72, 6.6, 52.74], [4.74, 7.6, 52.24], [4.92, 2.09, 52.22], [6.7, 1.17, 53.03], [4.82, 9.41, 50.93], [6.64, 0.0, 51.08], [6.65, 5.21, 50.94], [0.94, 9.41, 50.96], [6.7, 1.2, 49.11], [4.78, 2.5, 49.15], [4.82, 7.98, 49.11], [6.69, 6.62, 49.09], [1.01, 9.36, 47.28], [2.91, 10.68, 47.27], [6.69, 10.7, 47.28], [4.8, 9.36, 47.27], [6.69, 6.63, 45.45], [4.8, 7.96, 45.44], [4.8, 2.52, 45.44], [6.69, 1.18, 45.43], [4.8, 9.36, 43.61], [6.69, 10.68, 43.6], [2.91, 10.7, 43.61], [1.02, 9.36, 43.6], [6.69, 1.18, 41.78], [4.8, 2.5, 41.77], [4.8, 7.97, 41.77], [6.69, 6.63, 41.77], [1.01, 9.36, 39.95], [2.91, 10.68, 39.94], [6.69, 10.7, 39.94], [4.8, 9.36, 39.94], [6.69, 6.63, 38.11], [1.01, 2.5, 38.11], [4.8, 2.52, 38.11], [6.69, 1.18, 38.1], [4.79, 9.34, 36.28], [6.68, 10.68, 36.23], [2.92, 10.7, 36.28], [1.02, 9.37, 36.27], [6.66, 1.23, 34.43], [4.77, 2.58, 34.38], [1.03, 2.52, 34.42], [6.69, 6.68, 34.46], [1.03, 9.3, 32.36], [2.86, 10.31, 33.07], [6.82, 10.27, 33.16], [4.84, 9.31, 32.61]], "largest_force_eV_per_A": 0.021}, "run_times": ["structure search with the learned potential PET-MAD and D3 (176 atoms): 428 s on 16 vCPUs (AMD EPYC).", "r²SCAN+rVV10 potentials and edges of a bulk crystal in our DFT code, 2 runs (8 atoms): 7 s each on 16 vCPUs (AMD EPYC).", "HSE06 band edges of a bulk crystal in our DFT code, 2 runs (8 atoms): 10 to 11 s each on 16 vCPUs (AMD EPYC).", "r²SCAN+rVV10 relaxation of a slab in our DFT code, 3 runs (80 to 176 atoms): 77 to 653 s each on 16 vCPUs (AMD EPYC).", "r²SCAN+rVV10 single point of a slab in our DFT code, 3 runs (80 to 176 atoms): 207 to 734 s each on 16 vCPUs (Intel Xeon)."]}